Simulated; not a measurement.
{"property": "ideal strength in uniaxial strain", "host": "NbN", "host_structure": "rock-salt", "load": "uniaxial strain normal to (1 0 0)", "series": ["Ideal strengths of rock-salt NbN", "The ideal strength of rock-salt crystals in uniaxial strain normal to (1 0 0)"], "definition": "The crystal is stretched along z, the normal to (1 0 0), with that plane's lattice held, as in a film on a rigid substrate. Its atoms relax, and its planes may slide. The x axis is along [0 1 0]. The ideal strength is the first peak of the true stress against the engineering strain, along a path that keeps the cell's periodicity and the symmetry that the load leaves. It is an upper bound for a crystal with no defects, and real ones usually fail far below it.", "method": "r²SCAN, PBEsol and RPBE each relaxed the crystal and followed its own path, in VASP 6.6.1 (a patched build), in a cell of 2 atoms with 6,859 k-points and Methfessel–Paxton smearing of 0.2 eV. All values are from plane waves to 600 eV and the PAW datasets Nb_sv_GW and N_GW_new. Stresses were corrected for the basis's Pulay stress. An optimiser of ours relaxed whatever the load's symmetry leaves free, until what was left should change the stress by about 1% or 0.02 GPa, though a point, even the peak, can be some 6% high where the crystal is about to give way. A fall of under 2% or 0.12 GPa isn't counted as a peak. The peak is the highest calculated point, so its strain can be off by half a step, and its stress can be about 2% low. The runs had no spin, and at the highest stress a start from parallel moments found no lower state. There is no spin–orbit coupling, zero-point motion or temperature.", "known_errors": "Values of this sort haven't been checked against measurements. In a sample of cases, a finer k-mesh with less smearing moved most peaks by under 1%, but several metals' by up to 7%. Where a curve pauses, the mesh can also decide whether that pause counts as the first peak, and so change the value severalfold. Single points in a second code, our DFT code, on the same structures gave most peak stresses within 2%, and all over 1 GPa within 6%. A metal's first slope is less certain than its peak. ", "doubts": ["Some of these results are doubtful; see the notes after them."], "peak_stress_GPa": {"r2SCAN": 35.2, "PBEsol": 36.5, "RPBE": 30.1}, "agreement": "The methods span 6.4 GPa, or 19% of their mean size.", "strain_at_the_peak_percent": {"r2SCAN": 15.0, "PBEsol": 15.0, "RPBE": 13.5}, "how_the_path_ends": {"r2SCAN, PBEsol and RPBE": "The stress passes through a smooth peak."}, "earlier_instability": "Whether a distortion that the path forbids sets in earlier wasn't tested.", "peak_stress_over_modulus_under_this_load_r2SCAN": 0.051, "unstrained_crystal": {"space_group": "Fm-3m (225)", "conventional_cell_to_which_the_indices_refer": {"r2SCAN": {"a_ang": 4.411}, "PBEsol": {"a_ang": 4.381}, "RPBE": {"a_ang": 4.442}}, "modulus_under_this_load_from_the_elastic_constants_r2SCAN_GPa": 694, "the_same_from_a_parabola_through_the_path's_first_three_points_r2SCAN_GPa": 691, "structure_r2SCAN": {"cell_ang": [[2.206, 2.206, 0.0], [0.0, 2.206, 2.206], [2.206, 0.0, 2.206]], "atoms_ang": ["Nb 0.000 0.000 0.000", "N 2.206 2.206 2.206"]}}, "path_r2SCAN": {"columns": ["strain_percent", "stress_GPa", "energy_meV_per_atom", "volume_change_percent", "the_Nb–N_bond_that_stretches_most_ang"], "rows": ["0.0 | 0.0 | 0.0 | 0.0 | 2.206", "1.2 | 7.66 | 3.2 | 1.2 | 2.232", "3.0 | 16.8 | 18.2 | 3.0 | 2.272", "6.0 | 27.1 | 63.1 | 6.0 | 2.338", "9.0 | 32.4 | 123.6 | 9.0 | 2.404", "12.0 | 34.9 | 191.6 | 12.0 | 2.47", "15.0 | 35.2 | 262.5 | 15.0 | 2.536", "18.0 | 34.1 | 332.3 | 18.0 | 2.603"]}, "path_PBEsol_strain_percent_and_stress_GPa": "0.0 0.02; 1.2 8.11; 3.0 17.6; 6.0 28.2; 9.0 33.7; 12.0 36.2; 15.0 36.5; 18.0 35.4", "path_RPBE_strain_percent_and_stress_GPa": "0.0 0.0; 1.2 6.89; 3.0 14.9; 6.0 23.7; 9.0 28.0; 12.0 29.9; 13.5 30.1; 15.0 29.9; 18.0 28.9", "at_the_highest_stress_r2SCAN": {"space_group": "I4/mmm (139)", "stresses_xx_yy_zz_yz_xz_xy_GPa_tension_positive": [18.9, 18.9, 35.2, 0.0, 0.0, 0.0], "bonds_in_the_cell_with_their_lengths_unstrained_and_here_ang": ["2 Nb–N: 2.21 to 2.54", "4 Nb–N: 2.21 to 2.21"], "structure": {"cell_ang": [[2.206, 2.206, 0.0], [0.0, 2.206, 2.536], [2.206, 0.0, 2.536]], "atoms_ang": ["Nb 0.000 0.000 0.000", "N 2.206 2.206 2.536"]}}, "notes_on_the_results": {"doubts": ["In r²SCAN this structure is unstable, or nearly so, even with no load: its lowest phonon is 10.63i THz at q = (1, 0, 0), and its stiffness's least eigenvalue 65 GPa. So the values are those of a crystal that may distort only as far as its cell and symmetry allow."]}, "run_times": ["r²SCAN relaxation of the crystal, in VASP (2 atoms): 236 s on 16 vCPUs (AMD EPYC).", "r²SCAN relaxations along the path, in VASP (2 atoms): 325 s on 16 vCPUs (AMD EPYC).", "r²SCAN single point at the peak, and a trial of moments, in VASP (2 atoms): 119 s on 16 vCPUs (AMD EPYC).", "r²SCAN phonons and stiffness of the unstrained crystal, in VASP (32 atoms): 1,717 s on 32 vCPUs (AMD EPYC).", "PBEsol relaxation of the crystal, in VASP (2 atoms): 28 s on 16 vCPUs (Intel Xeon).", "PBEsol relaxations along the path, in VASP (2 atoms): 95 s on 16 vCPUs (Intel Xeon).", "RPBE relaxation of the crystal, in VASP (2 atoms): 28 s on 16 vCPUs (AMD EPYC).", "RPBE relaxations along the path, in VASP (2 atoms): 129 s on 16 vCPUs (Intel Xeon)."]}